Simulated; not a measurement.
{"material": "Pnma TiB(001) on R3m InSe(0001)", "family": "metals on semiconductors and insulators", "design": {"substrate": "InSe R3m", "film": "TiB", "fit": 1}, "method": "One abrupt interface between two stoichiometric slabs in vacuum, at 0 K, with the film strained to the substrate. Indices are on the axes of each space group's standard setting. Each crystal was relaxed beforehand in r²SCAN+rVV10 in VASP. The learned potential PET-MAD ranked its faces and endings, and with D3 chose the arrangement, and but for magnetic metals and some other magnets set the film's thinning and inner displacements and each slab's far face, which DFT holds as they are. r²SCAN+rVV10 in our DFT code (PAW, 480 eV, dipole correction) relaxed up to 6 Å on each side of the interface, and the same atoms of each slab alone, for up to three pairs of endings. The values are those of the pair with the highest work of separation less the cost of its two cuts, which is the potential's less what the bare slabs gain in DFT. Band edges are those of the unstrained bulk crystals in HSE06, plus any spin–orbit shift from r²SCAN in VASP, lined up by the atoms' potentials in each slab's middle, and followed to the interface along any field there.", "check_against_measurements": {"summary": "The barriers were compared with published measurements on 249 pairs, whatever face was measured and with a pair's two barriers related by its measured gap, and were 0.45 eV off for electrons and 0.53 for holes (root mean square), with the largest misses on wide gaps. Their differences between two substrates under one metal beat predicting none, though for electrons only narrowly without the gaps of over 5 eV, but those between two metals on one substrate didn't: they were 0.44 eV off against 0.38, though 70% of those measured at 0.2 eV or more had the right sign. The works were compared with those of 62 pairs, mostly from liquid drops on ceramics or glass and then raised by 28% (the median by which the solid metals' calculated surface energies exceed their liquids' measured surface tensions), and were 0.76 J/m² too high on average, most of all on nitrides, SiC and diamond, and their differences were worse than predicting none (1.04 against 0.54 J/m²). The dipole is unchecked. Where two metals' barriers were calculated to differ by 0.65 eV or more, the measured difference was typically a third of that, so a ranking of metals is the calculation's, and may not hold in real contacts. The 25 electron barriers that were calculated at 0.6 eV or less, with 1.5 eV or more for holes, were 0.5 eV too low on average. About a fifth of the library was added after this comparison: most of its magnets, ordered alloys and semimetals, every crystal of over 24 atoms, and those with Pr, Nd or a noble gas. Eleven electron barriers with those metals, seven of them Cr's, were then 0.77 eV off, or 0.43 without Cr on BN, which was 2.2 eV too low. Three more were stopped unfinished.", "properties": {"electron barrier": {"bar": "missed, with an error in a change of substrate of 0.63 eV, against a bar of 0.40 and 1.31 for predicting no change", "least_change_taken_as_resolved": "0.65 eV"}, "hole barrier": {"bar": "missed, with an error in a change of substrate of 0.80 eV, against a bar of 0.40 and 1.71 for predicting no change", "least_change_taken_as_resolved": "0.8 eV"}}, "failed": {"a barrier's change between two metals on one substrate": "an error of 0.44 eV, against a bar of 0.40 and 0.38 for predicting no change", "work of separation": "an error in a change of 1.04 J/m², against a bar of 0.45 and 0.54 for predicting no change"}}, "known_limit": "Against measurements of liquid metals on crystals with a gap, this method's works of separation did worse than predicting no change. They are those of ideal, clean faces, and can be many times the measured ones, above all on diamond, SiC and nitrides. Our DFT code often warns that a k-mesh, which is shifted off Γ, lacks the crystal's symmetry. For 107 bulk crystals with that warning, the HSE06 gaps were within 0.1 eV of VASP's. Its effect on the slabs is untested.", "warnings": ["Nothing tests how far the two crystals would react in time, or whether this interface could be grown. Other faces, endings or oxygen contents can give very different values."], "caution": "Some of these results are doubtful; see the notes after them.", "substrate": {"formula": "InSe", "space_group": "R3m", "lattice_lengths_A": [4.022, 4.022, 25.297], "face": "(0001)", "cells_in_the_ending": 1, "outer_planes_before_relaxing": "Se, In at 1.3 Å", "on_the_relaxed_bare_face": "each element's outermost atom lies at a depth of 0.0 Å for Se and 1.3 Å for In", "hse06_gap_eV": 1.12, "r2scan_rvv10_gap_without_spin_orbit_coupling_eV": 0.8, "spin_orbit_coupling_included": true, "bare_ionisation_energy_eV": 5.68, "bare_electron_affinity_eV": 4.55}, "film": {"formula": "TiB", "space_group": "Pnma", "lattice_lengths_A": [6.101, 3.047, 4.554], "face": "(001)", "cells_in_the_ending": 1, "outer_planes_before_relaxing": "TiB, TiB at 1.1 Å, TiB at 2.3 Å", "on_the_relaxed_bare_face": "each element's outermost atom lies at a depth of 0.0 Å for Ti and 0.3 Å for B", "note": "The lattice lengths are the unstrained crystal's, and the bare levels the strained film's.", "bare_work_function_eV": 3.81}, "fit": "6 cells of TiB(001) on 8 of InSe(0001), with [1-10] along [10-10], in 112.1 Å² and 240 atoms; the film is strained by +5.0% and −4.3% in the plane and −0.3% along its normal", "values": {"electron_barrier_eV": 0.58, "hole_barrier_eV": 0.54, "work_of_separation_J_per_m2": 1.87, "shortest_distance_across_A": 2.01, "interface_dipole_eV": -1.33}, "standard_errors": {}, "definitions": {"electron_barrier_eV": "The substrate's conduction edge less the Fermi level.", "hole_barrier_eV": "The Fermi level less the substrate's valence edge.", "work_of_separation_J_per_m2": "The energy to part the interface into two relaxed slabs, with the film still strained.", "shortest_distance_across_A": "The shortest distance between an atom of the substrate and one of the film.", "interface_dipole_eV": "How far joining raises the film's levels against the substrate's, from where a common vacuum level puts them."}, "search": ["the learned potential PET-MAD, with D3's dispersion, relaxed 48 placings of 3 pairs of endings, and has a work of separation of 2.05 J/m² for this one", "InSe ends, before relaxing and in one cell of its face, in Se, In at 1.3 Å", "TiB ends, before relaxing and in one cell of its face, in TiB, TiB at 1.1 Å, TiB at 2.3 Å"], "other_endings": ["in the same DFT with TiB ending in TiB, TiB at 1.3 Å, TiB at 2.3 Å, which ranks 0.65 J/m² behind: electron barrier 0.81 eV, hole barrier 0.31 eV, dipole −1.70 eV and work of separation 1.18 J/m², with a bare work function of 3.67 eV for TiB and B–Se nearest across (its joined cell's furthest atom, of Se, moved 2.47 Å; less sure, for a rearranged joined cell and the start of a reaction or of mixing)", "in the same DFT with TiB ending in B, TiB at 1.0 Å, TiB at 2.2 Å, which ranks 1.03 J/m² behind: electron barrier 0.58 eV, hole barrier 0.54 eV, dipole −1.28 eV and work of separation 1.10 J/m², with a bare work function of 3.85 eV for TiB and B–Se nearest across (its joined cell's furthest atom, of B, moved 1.70 Å; less sure, for a rearranged joined cell and a rearranged bare slab)"], "bonding": "shortest distance across 2.01 Å (B–Se, the film's atom first); contacts within 1.17 times their covalent radii and 0.7 Å of both atoms' shortest: B–Se 2.7 per nm² at 2.01–2.15 Å, Ti–Se 19.6 per nm² at 2.40–3.07 Å, B–In 0.9 per nm² at 2.61 Å, Ti–In 4.5 per nm² at 2.88–3.29 Å", "structure": {"cell_A": [[0.0, 6.966, 0.0], [-16.088, 0.0, 0.0], [0.0, 0.0, 50.4]], "symbols": "Se In In Se Se In In Se Se In In Se Se In In Se Se In In Se Se In In Se Se In In Se Se In In Se Se In In Se Se In In Se Se In In Se Se In In Se Se In In Se Se In In Se Se In In Se Se In In Se Se In In Se Se In In Se Se In In Se Se In In Se Se In In Se Se In In Se Se In In Se Se In In Se Ti B B Ti Ti B B Ti Ti B B Ti Ti B B Ti Ti B B Ti Ti B B Ti Ti B B Ti Ti B B Ti Ti B B Ti Ti B B Ti Ti B B Ti Ti B B Ti Ti B B Ti Ti B B Ti Ti B B Ti Ti B B Ti Ti B B Ti Ti B B Ti Ti B B Ti Ti B B Ti Ti B B Ti Ti B B Ti Ti B B Ti Ti B B Ti Ti B B Ti Ti B B Ti Ti B B Ti Ti B B Ti Ti B B Ti Ti B B Ti Ti B B Ti Ti B B Ti Ti B B Ti Ti B B Ti Ti B B Ti Ti B B Ti", "substrate_atoms": 96, "positions_from_the_learned_potential_A": [[-10.05, 3.49, 7.14], [-12.06, 2.33, 8.41], [-12.07, 2.32, 11.21], [-8.04, 0.0, 12.48], [-12.07, 2.32, 15.58], [-10.06, 1.16, 16.85], [-10.06, 1.16, 19.64], [-12.07, 2.32, 20.91], [-10.06, 1.16, 24.01], [-12.08, 0.01, 25.18], [-15.72, 4.84, 27.29], [-11.03, 0.66, 29.76], [-12.06, 0.01, 7.14], [-14.07, 5.81, 8.41], [-14.08, 5.81, 11.21], [-10.06, 3.48, 12.48], [-14.08, 5.81, 15.58], [-12.07, 4.64, 16.85], [-12.07, 4.64, 19.64], [-14.08, 5.81, 20.91], [-12.07, 4.64, 24.01], [-14.05, 3.5, 25.35], [-15.58, 1.69, 28.32], [-13.1, 3.09, 29.09], [-6.03, 3.49, 7.14], [-8.04, 2.33, 8.41], [-8.04, 2.32, 11.21], [-4.02, 0.0, 12.48], [-8.04, 2.32, 15.58], [-6.03, 1.16, 16.85], [-6.03, 1.16, 19.64], [-8.04, 2.32, 20.91], [-6.03, 1.16, 24.01], [-8.03, 0.01, 25.29], [-10.14, 4.07, 28.46], [-5.28, 6.8, 29.1], [-8.04, 0.01, 7.14], [-10.05, 5.81, 8.41], [-10.06, 5.81, 11.21], [-6.03, 3.48, 12.48], [-10.06, 5.81, 15.58], [-8.04, 4.64, 16.85], [-8.04, 4.64, 19.64], [-10.06, 5.81, 20.91], [-8.04, 4.64, 24.01], [-10.06, 3.51, 25.43], [-12.19, 6.12, 27.8], [-7.98, 2.16, 29.64], [-2.01, 3.49, 7.14], [-4.02, 2.33, 8.41], [-4.02, 2.32, 11.21], [-0.0, 0.0, 12.48], [-4.02, 2.32, 15.58], [-2.01, 1.16, 16.85], [-2.01, 1.16, 19.64], [-4.02, 2.32, 20.91], [-2.01, 1.16, 24.01], [-4.0, 6.96, 25.29], [-6.92, 4.12, 28.02], [-2.2, 0.97, 29.11], [-4.02, 0.01, 7.14], [-6.03, 5.81, 8.41], [-6.03, 5.81, 11.21], [-2.01, 3.48, 12.48], [-6.03, 5.81, 15.58], [-4.02, 4.64, 16.85], [-4.02, 4.64, 19.64], [-6.03, 5.81, 20.91], [-4.02, 4.64, 24.01], [-6.02, 3.48, 25.28], [-8.31, 6.69, 28.12], [-4.81, 3.54, 29.69], [-14.07, 3.49, 7.14], [-16.08, 2.33, 8.41], [-0.0, 2.32, 11.21], [-12.07, 0.0, 12.48], [-0.0, 2.32, 15.58], [-14.08, 1.16, 16.85], [-14.08, 1.16, 19.64], [0.0, 2.32, 20.91], [-14.08, 1.16, 24.01], [-0.01, 0.05, 25.39], [-4.03, 2.15, 27.33], [-14.36, 6.19, 29.54], [-16.08, 0.01, 7.14], [-2.01, 5.81, 8.41], [-2.01, 5.81, 11.21], [-14.08, 3.48, 12.48], [-2.01, 5.81, 15.58], [-16.09, 4.64, 16.85], [0.0, 4.64, 19.64], [-2.01, 5.81, 20.91], [-0.0, 4.64, 24.01], [-1.97, 3.48, 25.31], [-3.09, 5.26, 27.57], [-1.28, 4.65, 29.63], [-10.93, 2.07, 43.26], [-8.93, 1.19, 42.99], [-12.77, 5.99, 42.27], [-10.65, 4.92, 42.2], [-9.32, 2.02, 40.95], [-11.43, 3.12, 40.92], [-10.24, 4.04, 40.01], [-12.36, 5.15, 39.91], [-11.02, 2.25, 38.73], [-8.89, 1.13, 38.63], [-12.77, 6.02, 37.73], [-10.65, 4.91, 37.65], [-9.31, 2.0, 36.46], [-11.43, 3.12, 36.38], [-10.24, 4.04, 35.47], [-12.36, 5.15, 35.38], [-11.02, 2.27, 34.19], [-8.91, 1.15, 34.08], [-12.77, 6.04, 33.2], [-10.65, 4.93, 33.15], [-9.35, 1.96, 31.84], [-11.43, 3.13, 31.85], [-10.24, 4.02, 31.08], [-12.22, 5.07, 30.63], [-13.61, 0.91, 43.26], [-11.61, 0.03, 42.99], [-15.45, 4.83, 42.27], [-13.34, 3.76, 42.2], [-12.0, 0.86, 40.95], [-14.11, 1.96, 40.92], [-12.92, 2.88, 40.01], [-15.04, 3.99, 39.91], [-13.7, 1.09, 38.73], [-11.58, 6.94, 38.63], [-15.45, 4.86, 37.73], [-13.33, 3.75, 37.65], [-11.99, 0.84, 36.46], [-14.11, 1.95, 36.38], [-12.92, 2.88, 35.47], [-15.03, 3.99, 35.38], [-13.7, 1.11, 34.21], [-11.58, 6.95, 34.12], [-15.43, 4.87, 33.2], [-13.33, 3.79, 33.11], [-12.03, 0.88, 32.0], [-14.13, 1.98, 31.89], [-12.92, 2.85, 31.08], [-15.0, 3.89, 30.72], [-0.2, 6.72, 43.26], [-14.29, 5.83, 42.99], [-2.04, 3.67, 42.27], [-16.02, 2.6, 42.2], [-14.68, 6.67, 40.95], [-0.7, 0.8, 40.92], [-15.6, 1.72, 40.01], [-1.64, 2.82, 39.91], [-0.3, 6.89, 38.73], [-14.26, 5.78, 38.63], [-2.04, 3.7, 37.73], [-16.01, 2.58, 37.65], [-14.67, 6.65, 36.46], [-0.7, 0.79, 36.38], [-15.6, 1.72, 35.48], [-1.64, 2.82, 35.39], [-0.29, 6.89, 34.22], [-14.26, 5.79, 34.11], [-2.03, 3.68, 33.21], [-16.0, 2.61, 33.2], [-14.66, 6.7, 31.97], [-0.66, 0.76, 31.9], [-15.62, 1.78, 31.14], [-1.52, 2.62, 30.9], [-2.88, 5.56, 43.26], [-0.89, 4.67, 42.99], [-4.72, 2.51, 42.27], [-2.61, 1.43, 42.2], [-1.27, 5.5, 40.95], [-3.39, 6.6, 40.92], [-2.2, 0.56, 40.01], [-4.32, 1.66, 39.91], [-2.98, 5.73, 38.73], [-0.85, 4.61, 38.63], [-4.72, 2.53, 37.73], [-2.6, 1.42, 37.65], [-1.26, 5.49, 36.46], [-3.38, 6.6, 36.38], [-2.2, 0.55, 35.47], [-4.32, 1.66, 35.37], [-2.98, 5.72, 34.2], [-0.85, 4.62, 34.12], [-4.72, 2.51, 33.17], [-2.61, 1.43, 33.15], [-1.23, 5.49, 31.99], [-3.36, 6.51, 31.85], [-2.14, 0.45, 31.13], [-4.2, 1.44, 30.81], [-5.56, 4.4, 43.26], [-3.57, 3.51, 42.99], [-7.4, 1.35, 42.27], [-5.29, 0.27, 42.2], [-3.96, 4.34, 40.95], [-6.07, 5.44, 40.92], [-4.88, 6.37, 40.01], [-7.0, 0.5, 39.91], [-5.66, 4.57, 38.73], [-3.53, 3.45, 38.63], [-7.4, 1.37, 37.73], [-5.28, 0.26, 37.65], [-3.94, 4.33, 36.46], [-6.06, 5.44, 36.38], [-4.88, 6.35, 35.47], [-7.0, 0.51, 35.38], [-5.66, 4.54, 34.2], [-3.54, 3.44, 34.1], [-7.41, 1.36, 33.16], [-5.3, 0.26, 33.14], [-3.91, 4.29, 31.93], [-6.05, 5.36, 31.94], [-4.87, 6.25, 31.1], [-6.96, 0.25, 30.88], [-8.25, 3.23, 43.26], [-6.25, 2.35, 42.99], [-10.08, 0.19, 42.27], [-7.97, 6.08, 42.2], [-6.64, 3.18, 40.95], [-8.75, 4.28, 40.92], [-7.56, 5.2, 40.01], [-9.68, 6.31, 39.91], [-8.34, 3.41, 38.73], [-6.21, 2.29, 38.63], [-10.09, 0.21, 37.73], [-7.96, 6.07, 37.65], [-6.62, 3.17, 36.46], [-8.74, 4.28, 36.38], [-7.55, 5.19, 35.47], [-9.68, 6.32, 35.39], [-8.34, 3.39, 34.19], [-6.23, 2.29, 34.06], [-10.1, 0.22, 33.22], [-7.99, 6.07, 33.21], [-6.6, 3.09, 31.78], [-8.74, 4.2, 31.89], [-7.53, 5.14, 31.22], [-9.46, 6.02, 30.76]], "relaxed_positions_A": [[-10.05, 3.49, 7.14], [-12.06, 2.33, 8.41], [-12.07, 2.32, 11.21], [-8.04, 0.0, 12.48], [-12.07, 2.32, 15.58], [-10.06, 1.16, 16.85], [-10.06, 1.16, 19.64], [-12.07, 2.32, 20.91], [-10.06, 1.16, 24.01], [-12.08, 0.03, 25.19], [-15.65, 4.8, 27.33], [-11.09, 0.61, 29.74], [-12.06, 0.01, 7.14], [-14.07, 5.81, 8.41], [-14.08, 5.81, 11.21], [-10.06, 3.48, 12.48], [-14.08, 5.81, 15.58], [-12.07, 4.64, 16.85], [-12.07, 4.64, 19.64], [-14.08, 5.81, 20.91], [-12.07, 4.64, 24.01], [-14.05, 3.49, 25.31], [-15.64, 1.75, 28.3], [-13.11, 3.09, 29.11], [-6.03, 3.49, 7.14], [-8.04, 2.33, 8.41], [-8.04, 2.32, 11.21], [-4.02, 0.0, 12.48], [-8.04, 2.32, 15.58], [-6.03, 1.16, 16.85], [-6.03, 1.16, 19.64], [-8.04, 2.32, 20.91], [-6.03, 1.16, 24.01], [-8.04, 0.01, 25.3], [-10.18, 4.0, 28.47], [-5.28, 6.78, 29.06], [-8.04, 0.01, 7.14], [-10.05, 5.81, 8.41], [-10.06, 5.81, 11.21], [-6.03, 3.48, 12.48], [-10.06, 5.81, 15.58], [-8.04, 4.64, 16.85], [-8.04, 4.64, 19.64], [-10.06, 5.81, 20.91], [-8.04, 4.64, 24.01], [-10.07, 3.5, 25.44], [-12.24, 6.04, 27.77], [-7.99, 2.13, 29.72], [-2.01, 3.49, 7.14], [-4.02, 2.33, 8.41], [-4.02, 2.32, 11.21], [0.0, 0.0, 12.48], [-4.02, 2.32, 15.58], [-2.01, 1.16, 16.85], [-2.01, 1.16, 19.64], [-4.02, 2.32, 20.91], [-2.01, 1.16, 24.01], [-4.01, 6.97, 25.28], [-6.94, 4.1, 28.04], [-2.18, 0.95, 29.09], [-4.02, 0.01, 7.14], [-6.03, 5.81, 8.41], [-6.03, 5.81, 11.21], [-2.01, 3.48, 12.48], [-6.03, 5.81, 15.58], [-4.02, 4.64, 16.85], [-4.02, 4.64, 19.64], [-6.03, 5.81, 20.91], [-4.02, 4.64, 24.01], [-6.02, 3.48, 25.29], [-8.43, 6.62, 28.09], [-4.8, 3.54, 29.7], [-14.07, 3.49, 7.14], [-16.08, 2.33, 8.41], [0.0, 2.32, 11.21], [-12.07, 0.0, 12.48], [0.0, 2.32, 15.58], [-14.08, 1.16, 16.85], [-14.08, 1.16, 19.64], [0.0, 2.32, 20.91], [-14.08, 1.16, 24.01], [-0.01, 0.05, 25.45], [-4.0, 2.17, 27.29], [-14.39, 6.21, 29.56], [-16.08, 0.01, 7.14], [-2.01, 5.81, 8.41], [-2.01, 5.81, 11.21], [-14.08, 3.48, 12.48], [-2.01, 5.81, 15.58], [-16.09, 4.64, 16.85], [0.0, 4.64, 19.64], [-2.01, 5.81, 20.91], [0.0, 4.64, 24.01], [-1.95, 3.47, 25.32], [-3.07, 5.3, 27.53], [-1.34, 4.68, 29.65], [-10.93, 2.07, 43.26], [-8.93, 1.19, 42.98], [-12.77, 5.99, 42.26], [-10.66, 4.92, 42.19], [-9.32, 2.02, 40.94], [-11.43, 3.12, 40.91], [-10.25, 4.04, 40.01], [-12.36, 5.14, 39.91], [-11.03, 2.25, 38.73], [-8.9, 1.13, 38.63], [-12.77, 6.02, 37.73], [-10.65, 4.9, 37.64], [-9.31, 2.0, 36.46], [-11.43, 3.11, 36.37], [-10.24, 4.04, 35.46], [-12.35, 5.14, 35.37], [-11.03, 2.27, 34.18], [-8.91, 1.15, 34.08], [-12.78, 6.05, 33.19], [-10.66, 4.93, 33.14], [-9.37, 1.98, 31.88], [-11.44, 3.12, 31.87], [-10.26, 4.02, 31.07], [-12.24, 5.05, 30.62], [-13.61, 0.91, 43.26], [-11.62, 0.03, 42.98], [-15.45, 4.83, 42.26], [-13.34, 3.75, 42.19], [-12.0, 0.86, 40.94], [-14.11, 1.96, 40.91], [-12.93, 2.88, 40.01], [-15.05, 3.98, 39.91], [-13.71, 1.09, 38.73], [-11.58, 6.93, 38.63], [-15.45, 4.85, 37.73], [-13.33, 3.74, 37.64], [-11.99, 0.84, 36.46], [-14.11, 1.95, 36.37], [-12.92, 2.88, 35.47], [-15.04, 3.99, 35.38], [-13.71, 1.11, 34.2], [-11.58, 6.94, 34.12], [-15.44, 4.87, 33.19], [-13.34, 3.8, 33.09], [-12.03, 0.88, 32.0], [-14.13, 1.97, 31.92], [-12.92, 2.83, 31.09], [-15.01, 3.88, 30.73], [-0.21, 6.72, 43.26], [-14.3, 5.83, 42.98], [-2.04, 3.67, 42.26], [-16.02, 2.59, 42.19], [-14.69, 6.66, 40.94], [-0.71, 0.8, 40.91], [-15.61, 1.72, 40.01], [-1.64, 2.82, 39.91], [-0.3, 6.89, 38.73], [-14.26, 5.77, 38.63], [-2.05, 3.69, 37.73], [-16.01, 2.58, 37.64], [-14.67, 6.65, 36.46], [-0.7, 0.79, 36.37], [-15.61, 1.72, 35.47], [-1.64, 2.82, 35.38], [-0.3, 6.89, 34.21], [-14.26, 5.78, 34.11], [-2.03, 3.68, 33.2], [-16.02, 2.61, 33.2], [-14.67, 6.7, 31.97], [-0.67, 0.76, 31.93], [-15.61, 1.75, 31.15], [-1.51, 2.62, 30.88], [-2.89, 5.55, 43.26], [-0.89, 4.67, 42.98], [-4.73, 2.51, 42.26], [-2.61, 1.43, 42.19], [-1.28, 5.5, 40.94], [-3.39, 6.6, 40.91], [-2.2, 0.56, 40.01], [-4.32, 1.66, 39.91], [-2.98, 5.73, 38.73], [-0.85, 4.61, 38.63], [-4.73, 2.53, 37.73], [-2.61, 1.42, 37.64], [-1.26, 5.49, 36.46], [-3.39, 6.6, 36.37], [-2.2, 0.55, 35.47], [-4.32, 1.65, 35.36], [-2.98, 5.72, 34.19], [-0.85, 4.61, 34.12], [-4.72, 2.52, 33.18], [-2.62, 1.43, 33.13], [-1.23, 5.48, 31.99], [-3.37, 6.51, 31.89], [-2.14, 0.43, 31.13], [-4.19, 1.42, 30.8], [-5.57, 4.39, 43.26], [-3.57, 3.51, 42.98], [-7.41, 1.34, 42.26], [-5.29, 0.27, 42.19], [-3.96, 4.34, 40.94], [-6.07, 5.44, 40.91], [-4.88, 6.36, 40.01], [-7.0, 0.5, 39.91], [-5.66, 4.57, 38.73], [-3.54, 3.45, 38.63], [-7.41, 1.37, 37.73], [-5.29, 0.26, 37.64], [-3.95, 4.32, 36.46], [-6.07, 5.44, 36.37], [-4.88, 6.36, 35.46], [-7.0, 0.5, 35.36], [-5.65, 4.54, 34.18], [-3.54, 3.44, 34.09], [-7.42, 1.36, 33.17], [-5.3, 0.27, 33.12], [-3.9, 4.27, 31.93], [-6.05, 5.35, 31.95], [-4.85, 6.24, 31.1], [-6.93, 0.21, 30.84], [-8.25, 3.23, 43.26], [-6.25, 2.35, 42.98], [-10.09, 0.18, 42.26], [-7.98, 6.08, 42.19], [-6.64, 3.18, 40.94], [-8.75, 4.28, 40.91], [-7.56, 5.2, 40.01], [-9.68, 6.31, 39.91], [-8.35, 3.41, 38.73], [-6.22, 2.29, 38.63], [-10.09, 0.21, 37.73], [-7.97, 6.07, 37.64], [-6.63, 3.16, 36.46], [-8.75, 4.27, 36.37], [-7.56, 5.19, 35.46], [-9.68, 6.31, 35.37], [-8.34, 3.39, 34.18], [-6.23, 2.29, 34.06], [-10.1, 0.22, 33.2], [-8.0, 6.08, 33.19], [-6.6, 3.1, 31.81], [-8.75, 4.2, 31.9], [-7.53, 5.12, 31.21], [-9.47, 6.02, 30.72]], "largest_force_eV_per_A": 0.022}, "notes_on_the_results": {"warnings": ["The joined cell has rearranged, moving an atom of Se in InSe by 2.5 Å, and another search could end elsewhere."]}, "run_times": ["structure search with the learned potential PET-MAD and D3 (240 atoms): 654 s on 16 vCPUs (AMD EPYC).", "r²SCAN+rVV10 potentials and edges of a bulk crystal in our DFT code (4 atoms): 8 s on 16 vCPUs (Intel Xeon).", "HSE06 band edges of a bulk crystal in our DFT code (4 atoms): 13 s on 16 vCPUs (AMD EPYC).", "r²SCAN+rVV10 relaxation of a slab in our DFT code, 8 runs (96 to 240 atoms): 145 to 3,890 s each on 16 vCPUs (Intel Xeon).", "r²SCAN+rVV10 single point of a slab in our DFT code, 3 runs (240 atoms): 474 to 554 s each on 60 vCPUs (Intel Xeon).", "r²SCAN+rVV10 single point of a slab in our DFT code, 4 runs (96 to 144 atoms): 139 to 525 s each on 16 vCPUs (Intel Xeon)."]}